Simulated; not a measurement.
{"series": "Pairs of an interstitial H with a defect on a site of Al in α-Al2O3, at the charge +1", "what_changes": "the partner", "about": "These values are gathered from the members' own records, and the series may have further members that aren't given here. A pair of members is compared in the methods that have both. The methods disagree on it if two put it in opposite orders, each by more than any stated margin, and it's otherwise too close to tell if one is within that margin. Signs are counted likewise. A percentage is null where the mean size is within the margin. Agreement between methods doesn't show that they're right.", "quantities": [{"quantity": "the relaxation volume with the Fermi level tied to the conduction band's edge, in Å³", "methods_and_checks": ["Plane-wave PAW DFT, from supercells' stresses, with each method on its own lattice. Against measurements, and as a share of their mean size, HSE06 missed the volumes of 12 dopants in Si, Ge, GaAs and diamond by 20% on average, the pressure shifts of 16 levels in Si, Ge, GaAs and InP by 19%, and the traceless dipoles of 6 defects in Si and diamond by 26%, with every clear sign right. Most of those levels' shifts are largely the band's own. No other host was checked, and so no oxide or nitride."], "members": [{"member": "Ca on a site of Al", "HSE06": 22.7, "DD-r²SCAN": 22.3, "r²SCAN": 22.4}, {"member": "Ga on a site of Al", "HSE06": 14.1, "DD-r²SCAN": 13.6, "r²SCAN": 13.9}, {"member": "La on a site of Al", "HSE06": 29.1, "DD-r²SCAN": 28.9, "r²SCAN": 29.3}, {"member": "Y on a site of Al", "HSE06": 24.2, "DD-r²SCAN": 23.8, "r²SCAN": 24.1}, {"member": "Zn on a site of Al", "HSE06": 17.0, "DD-r²SCAN": 16.7, "HSEsol": 16.1}], "agreement": {"margin": 0.7, "all methods": {"on_each_member's_sign": {"agree": 5, "disagree": 0}, "on_each_pair's_order": {"agree": 10, "disagree": 0}}, "DD-r²SCAN against HSE06": {"on_each_member's_sign": {"agree": 5, "disagree": 0}, "on_each_pair's_order": {"agree": 10, "disagree": 0}, "mean_difference": -0.36, "mean_absolute_difference_as_percent_of_the_mean_size": 1.7, "mean_absolute_difference_in_changes_between_members_as_percent_of_their_mean_size": 1.9}, "r²SCAN against HSE06": {"on_each_member's_sign": {"agree": 4, "disagree": 0}, "on_each_pair's_order": {"agree": 6, "disagree": 0}, "mean_difference": -0.1, "mean_absolute_difference_as_percent_of_the_mean_size": 0.9, "mean_absolute_difference_in_changes_between_members_as_percent_of_their_mean_size": 3.4}}}]}